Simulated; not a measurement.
{"material": "amorphous Ta₄₂Si₃₁Al₂₇ oxide", "family": "silicate, aluminate and oxynitride glasses", "design": {"Al": 27, "Mg": 0, "Sr": 0, "La": 0, "Y": 0, "Sc": 0, "Ta": 42, "Ti": 0, "nitrogen": 0}, "nominal_atomic_percent": {"Ta": 13.66, "Si": 10.08, "Al": 8.78, "O": 67.48}, "method": "One small cell of this glass, which a learned potential quenched from the melt. r²SCAN in the DFT code relaxed the atoms without spin, in a cell whose volume the potential had set, and HSE06 was run on the result. A gap lies between a cell's highest filled and lowest empty levels at Γ, so tail and defect states count. The formation energy is from the elements' crystals and O₂ and N₂ molecules, with no correction. The quench is many orders of magnitude faster than any real melt's, and the glass has no hydrogen or pores, so a deposited film may be denser or lighter. This composition may crystallise or unmix when it is really melted.", "check_against_measurements": "None of these values has been checked against measurements.", "atoms_in_the_cell": {"Al": 7, "O": 54, "Si": 8, "Ta": 11}, "shows_crystalline_order": false, "formation_energy_ev_per_atom": -2.968, "r2scan_gap_ev": 4.055, "hse06_gap_ev": 5.184, "relaxation": {"converged": true, "steps": 10, "energy_change_ev": -0.229, "largest_force_left_ev_per_angstrom": 0.023}, "structure_from_the_learned_potential": {"cubic_cell_side_angstrom": 10.698, "positions_angstrom": {"Al": [[9.525, 4.797, 9.739], [7.49, 0.865, 5.278], [3.769, 7.1, 10.037], [4.865, 2.836, 0.113], [7.761, 7.134, 2.966], [5.158, 5.164, 2.643], [6.435, 10.435, 0.284]], "O": [[5.871, 1.443, 0.768], [2.481, 10.441, 3.543], [8.476, 5.604, 3.4], [3.484, 5.665, 2.736], [4.126, 7.839, 0.89], [5.842, 4.032, 3.952], [8.858, 8.428, 9.123], [6.151, 8.545, 7.338], [6.285, 9.273, 1.567], [5.363, 2.541, 6.189], [5.348, 3.848, 1.491], [8.766, 7.508, 6.742], [8.462, 2.238, 5.846], [6.126, 4.959, 6.639], [8.08, 10.566, 10.522], [5.426, 9.815, 9.693], [0.721, 4.811, 2.189], [8.534, 10.257, 5.868], [0.172, 3.655, 9.798], [4.549, 8.798, 3.42], [0.971, 7.684, 2.037], [4.881, 1.207, 3.272], [5.156, 6.147, 9.424], [2.98, 2.899, 7.456], [1.657, 10.332, 7.435], [0.696, 4.072, 5.798], [0.444, 8.08, 7.77], [0.222, 1.907, 7.241], [3.703, 9.193, 6.17], [1.624, 1.349, 9.315], [2.197, 6.665, 6.223], [6.0, 10.53, 5.413], [3.146, 3.107, 0.008], [4.442, 0.7, 7.877], [3.349, 1.089, 5.524], [2.135, 4.954, 8.368], [3.818, 4.566, 5.46], [7.869, 4.527, 9.149], [7.463, 1.239, 3.58], [10.07, 3.134, 3.688], [0.969, 8.999, 5.072], [5.403, 3.287, 9.213], [9.951, 6.014, 8.635], [9.293, 5.21, 0.698], [8.99, 7.985, 2.152], [7.239, 7.947, 4.413], [10.41, 9.282, 0.331], [2.438, 6.097, 10.664], [10.081, 0.012, 8.843], [7.973, 3.179, 1.91], [0.397, 0.901, 4.761], [3.372, 8.224, 8.671], [6.034, 6.74, 2.387], [10.65, 9.937, 2.833]], "Si": [[9.322, 9.778, 9.923], [0.96, 10.271, 4.026], [5.184, 8.218, 2.028], [9.69, 7.469, 8.105], [5.348, 4.034, 5.533], [0.679, 0.668, 8.181], [10.37, 8.698, 1.836], [4.0, 1.802, 6.796]], "Ta": [[6.174, 4.829, 8.577], [1.876, 8.571, 6.64], [6.38, 2.29, 2.523], [9.398, 4.39, 2.381], [2.241, 4.814, 6.506], [10.278, 2.43, 5.461], [7.522, 8.721, 6.025], [4.666, 9.5, 8.044], [4.254, 10.487, 4.358], [1.957, 6.099, 1.749], [1.911, 3.23, 9.327]]}}, "structure_relaxed_by_dft": {"cubic_cell_side_angstrom": 10.698, "positions_angstrom": {"Al": [[9.565, 4.806, 9.738], [7.53, 0.794, 5.254], [3.748, 7.078, 10.029], [4.847, 2.838, 0.127], [7.797, 7.171, 2.93], [5.139, 5.168, 2.656], [6.459, 10.427, 0.285]], "O": [[5.884, 1.446, 0.788], [2.469, 10.374, 3.57], [8.535, 5.651, 3.409], [3.501, 5.723, 2.789], [4.101, 7.79, 0.908], [5.844, 4.039, 3.977], [8.878, 8.395, 9.185], [6.125, 8.513, 7.354], [6.307, 9.225, 1.524], [5.355, 2.547, 6.212], [5.281, 3.835, 1.517], [8.737, 7.484, 6.789], [8.498, 2.178, 5.83], [6.141, 4.942, 6.659], [8.097, 10.572, 10.523], [5.438, 9.843, 9.688], [0.723, 4.937, 2.206], [8.546, 10.185, 5.876], [0.189, 3.63, 9.827], [4.592, 8.804, 3.394], [1.018, 7.773, 2.02], [4.894, 1.178, 3.287], [5.14, 6.132, 9.406], [2.966, 2.878, 7.44], [1.584, 10.368, 7.333], [0.686, 4.081, 5.797], [0.426, 8.117, 7.778], [0.227, 1.981, 7.282], [3.674, 9.222, 6.184], [1.61, 1.281, 9.315], [2.14, 6.682, 6.189], [6.038, 10.466, 5.399], [3.13, 3.087, 10.633], [4.43, 0.678, 7.856], [3.362, 1.105, 5.49], [2.09, 4.921, 8.335], [3.821, 4.577, 5.495], [7.875, 4.62, 9.158], [7.471, 1.229, 3.561], [10.077, 3.137, 3.691], [0.92, 8.959, 5.063], [5.446, 3.278, 9.238], [10.016, 6.004, 8.621], [9.291, 5.181, 0.698], [9.017, 7.994, 2.064], [7.266, 7.947, 4.391], [10.458, 9.374, 0.324], [2.42, 6.074, 10.677], [10.037, 0.002, 8.788], [7.915, 3.264, 2.004], [0.389, 0.865, 4.81], [3.372, 8.226, 8.682], [6.069, 6.725, 2.368], [10.597, 9.967, 2.856]], "Si": [[9.337, 9.782, 9.918], [0.943, 10.249, 4.036], [5.194, 8.195, 2.022], [9.697, 7.463, 8.131], [5.338, 4.032, 5.56], [0.639, 0.679, 8.156], [10.395, 8.747, 1.809], [3.986, 1.786, 6.782]], "Ta": [[6.176, 4.822, 8.587], [1.845, 8.596, 6.629], [6.376, 2.289, 2.554], [9.421, 4.425, 2.394], [2.211, 4.854, 6.497], [10.3, 2.43, 5.441], [7.504, 8.682, 6.028], [4.675, 9.483, 8.05], [4.25, 10.472, 4.371], [1.99, 6.182, 1.768], [1.885, 3.152, 9.271]]}}, "run_times": ["a learned potential's quench at 7 K/ps in LAMMPS, 4 melts to a run, 4 runs (399 to 403 atoms): 3,178 to 4,094 s each on 4 vCPUs (AMD EPYC).", "a learned potential's quench of 6 small cells in LAMMPS (80 atoms): 231 s on 4 vCPUs (AMD EPYC).", "r²SCAN relaxation, 6 runs (80 atoms): 35 to 145 s each on 16 vCPUs (AMD EPYC).", "r²SCAN single point, 6 runs (80 atoms): 7 to 10 s each on 16 vCPUs (AMD EPYC, Intel Xeon).", "HSE06 single point, 6 runs (80 atoms): 14 to 30 s each on 16 vCPUs (AMD EPYC, Intel Xeon)."]}